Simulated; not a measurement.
{"series": "Ir clusters on bare NiSi(010), in the setting Pnma, whose b is the shortest axis", "what_changes": "the number of atoms", "about": "These values are gathered from the members' own records, and the series may have further members that aren't given here. A pair of members is compared in the methods that have both. The methods disagree on it if two put it in opposite orders, each by more than any stated margin, and it's otherwise too close to tell if one is within that margin. Signs are counted likewise. A percentage is null where the mean size is within the margin. Agreement between methods doesn't show that they're right.", "quantities": [{"quantity": "energy per atom over the bulk metal, in eV", "methods_and_checks": ["Slab DFT in our DFT code, on the lowest flat and heaped clusters that a search with learned potentials and DFT found. Each semilocal method relaxed those, and any hybrid's or VASP's values are single points. A positive binding is a gain. One that breaks or much stretches a bond of the slab counts as reacted, and is used only where no other was found, or where most clusters react. A cluster is heaped if an atom sits on top of others, or stands over 1.2 Å above one and clearly further from the slab, so an upright one counts. Any other is called flat, and can be tilted, puckered or even three-dimensional. Either may be a saddle. This method missed our own marks against measurements. In r²SCAN+rVV10, dimers' binding on metals had a median error of 47% (0.09 eV; always guessing the measured median gives 34%), too strong in 6 of 14, with the right sign in 10 of 11 changes over 0.1 eV. Lone atoms' binding, nearly all on metals, had a median error of 26% (0.53 eV; always guessing the measured median gives 15%), too strong in 21 of 26, with the right sign in 48 of 62 changes over 0.1 eV. Whether the flat cluster of six is the lower gave the observed wetting in 50 of 59 pairs, and wrongly said 'wets' in 9 and 'does not wet' in 0, while guessing that metals alone are wetted gets 50. No nitride, silica or passivated face was among these. The search can miss a form's lowest cluster, and the slab, its mesh or a sheet's cell can be too small. A search of twice the effort from another seed, on 25 random pairs whose surface mostly stays intact, ended over 0.1 eV lower for 8 of 129 structures and as much higher for 1 (by at most 1.2 eV, or 11% of that one's binding against free atoms). It found 6 forms that the first hadn't, and missed 3. With a denser mesh (and a metal one layer thicker) or a wider sheet, the binding per atom of 12 clusters of four against free atoms moved by at most 0.09 eV (2%). Heaped less flat moved by at most 0.11 eV (10% of its mean size), but for one case whose new search missed the lowest heap, by 2.0 eV."], "members": [{"member": "2 atoms", "note": "The surface reacts, and a lower structure may well have been missed.", "r²SCAN+rVV10": -0.72, "RPBE": -0.71}, {"member": "3 atoms", "note": "The surface reacts, and a lower structure may well have been missed.", "r²SCAN+rVV10": -0.63, "RPBE": -0.69}], "agreement": {"margin": 0.04, "RPBE against r²SCAN+rVV10": {"on_each_member's_sign": {"agree": 2, "disagree": 0}, "on_each_pair's_order": {"agree": 0, "disagree": 0, "too_close_to_tell": 1}, "mean_difference": -0.025, "mean_absolute_difference_as_percent_of_the_mean_size": 5.2, "mean_absolute_difference_in_changes_between_members_as_percent_of_their_mean_size": 77.8}}}]}